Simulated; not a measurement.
{"material": "amorphous Mg₅₉Si₄₁ oxynitride with 10% N", "family": "silicate, aluminate and oxynitride glasses", "design": {"Al": 0, "Mg": 59, "Sr": 0, "La": 0, "Y": 0, "Sc": 0, "Ta": 0, "Ti": 0, "nitrogen": 10}, "nominal_atomic_percent": {"Mg": 25.18, "Si": 17.5, "O": 51.59, "N": 5.73}, "method": "One small cell of this glass, which a learned potential quenched from the melt. r²SCAN in the DFT code relaxed the atoms without spin, in a cell whose volume the potential had set, and HSE06 was run on the result. A gap lies between a cell's highest filled and lowest empty levels at Γ, so tail and defect states count. The formation energy is from the elements' crystals and O₂ and N₂ molecules, with no correction. The quench is many orders of magnitude faster than any real melt's, and the glass has no hydrogen or pores, so a deposited film may be denser or lighter. This composition may crystallise, unmix or lose nitrogen when it is really melted.", "check_against_measurements": "None of these values has been checked against measurements.", "atoms_in_the_cell": {"Mg": 20, "N": 4, "O": 42, "Si": 14}, "shows_crystalline_order": false, "formation_energy_ev_per_atom": -2.768, "r2scan_gap_ev": 3.651, "hse06_gap_ev": 4.57, "relaxation": {"converged": true, "steps": 5, "energy_change_ev": -0.068, "largest_force_left_ev_per_angstrom": 0.054}, "structure_from_the_learned_potential": {"cubic_cell_side_angstrom": 9.861, "positions_angstrom": {"Mg": [[3.763, 1.009, 0.133], [2.821, 5.315, 0.387], [8.013, 0.014, 6.201], [1.566, 0.449, 6.248], [0.096, 1.144, 1.029], [9.317, 2.821, 6.637], [4.93, 3.742, 2.59], [6.938, 1.786, 2.277], [6.73, 7.494, 6.845], [5.608, 6.719, 3.55], [7.709, 8.581, 2.273], [1.916, 5.291, 5.618], [6.895, 1.211, 8.591], [6.355, 6.545, 0.21], [4.712, 0.716, 4.171], [8.32, 5.739, 4.973], [3.497, 2.789, 6.592], [1.936, 8.099, 0.323], [9.737, 5.374, 9.04], [2.42, 8.105, 4.628]], "N": [[8.029, 5.074, 0.526], [3.695, 2.895, 8.68], [9.45, 7.23, 8.359], [3.704, 5.641, 6.554]], "O": [[1.691, 6.415, 3.992], [8.922, 0.286, 2.833], [3.476, 9.207, 1.122], [7.702, 8.07, 0.421], [7.324, 1.827, 6.738], [5.971, 9.735, 2.353], [7.549, 6.528, 2.998], [2.142, 4.266, 2.501], [5.572, 6.797, 8.27], [6.281, 6.149, 5.5], [5.247, 7.276, 1.695], [9.524, 5.036, 2.918], [0.133, 5.8, 6.192], [1.545, 9.75, 4.162], [1.235, 8.313, 6.358], [3.779, 0.826, 6.087], [1.788, 1.661, 0.179], [6.073, 9.255, 6.198], [6.395, 3.31, 8.937], [5.173, 2.216, 1.034], [1.436, 6.452, 1.343], [0.86, 2.096, 3.087], [2.135, 3.414, 5.07], [2.984, 6.833, 9.023], [8.042, 3.807, 5.345], [5.387, 3.581, 5.975], [4.693, 4.728, 0.696], [6.979, 3.905, 2.65], [4.568, 5.118, 3.97], [4.18, 8.533, 3.698], [8.236, 9.666, 8.228], [9.574, 1.088, 5.411], [8.89, 3.688, 8.339], [0.258, 9.179, 0.269], [5.065, 0.387, 8.481], [3.649, 2.232, 3.294], [1.466, 4.258, 9.304], [1.439, 2.206, 7.407], [6.369, 1.834, 4.258], [8.161, 2.119, 0.544], [8.46, 7.849, 5.881], [3.818, 8.308, 7.032]], "Si": [[4.939, 3.35, 9.709], [1.987, 2.783, 8.874], [0.236, 0.764, 3.878], [9.827, 7.363, 6.726], [1.192, 5.626, 2.694], [6.806, 2.775, 5.512], [2.228, 2.945, 3.514], [7.909, 3.564, 9.599], [4.72, 9.667, 7.01], [8.88, 8.541, 9.252], [4.669, 8.731, 2.109], [3.993, 6.826, 7.766], [4.967, 5.147, 5.551], [7.995, 5.097, 2.223]]}}, "structure_relaxed_by_dft": {"cubic_cell_side_angstrom": 9.861, "positions_angstrom": {"Mg": [[3.779, 0.991, 0.14], [2.81, 5.32, 0.345], [8.002, 0.014, 6.206], [1.556, 0.441, 6.276], [0.099, 1.147, 1.03], [9.329, 2.807, 6.651], [4.882, 3.764, 2.578], [6.897, 1.817, 2.255], [6.774, 7.475, 6.855], [5.608, 6.704, 3.572], [7.728, 8.578, 2.275], [1.926, 5.303, 5.607], [6.871, 1.198, 8.585], [6.36, 6.586, 0.196], [4.7, 0.725, 4.178], [8.331, 5.716, 4.968], [3.511, 2.797, 6.586], [1.93, 8.101, 0.355], [9.732, 5.377, 9.043], [2.427, 8.12, 4.632]], "N": [[8.036, 5.089, 0.535], [3.705, 2.871, 8.664], [9.393, 7.224, 8.337], [3.708, 5.629, 6.576]], "O": [[1.707, 6.425, 3.981], [8.973, 0.247, 2.835], [3.475, 9.201, 1.15], [7.692, 8.122, 0.415], [7.299, 1.821, 6.736], [5.974, 9.731, 2.34], [7.552, 6.543, 3.005], [2.148, 4.264, 2.506], [5.573, 6.821, 8.264], [6.29, 6.127, 5.503], [5.26, 7.266, 1.708], [9.521, 5.044, 2.942], [0.14, 5.798, 6.179], [1.592, 9.793, 4.186], [1.218, 8.312, 6.345], [3.805, 0.834, 6.085], [1.799, 1.668, 0.193], [6.084, 9.235, 6.199], [6.395, 3.313, 8.948], [5.155, 2.228, 1.041], [1.416, 6.43, 1.323], [0.838, 2.104, 3.084], [2.118, 3.414, 5.08], [2.984, 6.865, 9.019], [8.06, 3.785, 5.343], [5.396, 3.571, 5.954], [4.668, 4.722, 0.685], [6.954, 3.933, 2.663], [4.55, 5.117, 3.986], [4.208, 8.524, 3.711], [8.252, 9.688, 8.217], [9.569, 1.079, 5.411], [8.885, 3.673, 8.347], [0.262, 9.18, 0.253], [5.057, 0.348, 8.48], [3.636, 2.236, 3.302], [1.469, 4.254, 9.275], [1.427, 2.185, 7.424], [6.379, 1.825, 4.248], [8.152, 2.132, 0.572], [8.472, 7.854, 5.85], [3.807, 8.306, 6.997]], "Si": [[4.931, 3.349, 9.703], [2.001, 2.774, 8.879], [0.254, 0.765, 3.888], [9.817, 7.353, 6.713], [1.193, 5.619, 2.692], [6.815, 2.767, 5.502], [2.212, 2.947, 3.523], [7.905, 3.573, 9.611], [4.731, 9.652, 6.997], [8.877, 8.554, 9.236], [4.677, 8.712, 2.116], [3.999, 6.838, 7.764], [4.968, 5.139, 5.563], [7.99, 5.108, 2.23]]}}, "run_times": ["a learned potential's quench at 7 K/ps in LAMMPS, 4 melts to a run, 4 runs (396 to 403 atoms): 5,246 to 5,516 s each on 4 vCPUs (AMD EPYC).", "a learned potential's quench of 6 small cells in LAMMPS (80 atoms): 216 s on 4 vCPUs (AMD EPYC).", "r²SCAN relaxation, 6 runs (77 to 82 atoms): 23 to 71 s each on 16 vCPUs (Intel Xeon).", "r²SCAN single point, 6 runs (77 to 82 atoms): 8 to 14 s each on 16 vCPUs (Intel Xeon).", "HSE06 single point, 6 runs (77 to 82 atoms): 23 to 40 s each on 16 vCPUs (Intel Xeon)."]}